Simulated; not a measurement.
{"formula": "V5Mo", "space_group": "P-3m1", "property": "magnetic ground state among collinear orders", "method": {"name": "r²SCAN", "program": "dft", "known_error": "On metals of V to Ni other than oxides and halides in our tests, it told rightly whether a magnet has a net moment or is an antiferromagnet in 82 of 96, made strong magnets' net moments 14% too large on average, and gave moments to 13 of 22 that have no magnetic order. Its competing phases and elements may have used any of our builds. Put on one zero, their energies agreed within 0.13 meV per atom in nine of ten, but about one magnetic run in fifty ended in another state."}, "notes": ["The moments are spins alone, and a site's is that within a sphere whose radius is about 0.4 of its atom's shortest bond.", "A label such as V2 counts that element's sites, in the structure's order.", "Plain r²SCAN's moments in the antiferromagnetic metals that we tested were about right where the measured ones are large, but 1 to 2 μB too high where those are about 2 μB or less. Plain r²SCAN also gives moments, small or large, to many metals that have no magnetic order."], "caution": "Some of these results are doubtful; see the notes after them.", "structure": {"cell": {"a": 4.236, "c": 5.317}, "sites": [["V", "1a", 0, 0, 0], ["V", "2d", "1/3", "2/3", 0.1534], ["V", "2d", "1/3", "2/3", 0.6614], ["Mo", "1b", 0, 0, 0.5]], "relaxed_in": "r²SCAN", "starting_structure": "a guess, made by putting other elements into another crystal's structure, and relaxing or resizing it with learned potentials"}, "values": {"magnetic_order": "antiferromagnetic", "kind_of_order_is_decided_in_this_method": true, "net_moment_μB_per_formula_unit": 0.0, "site_moments_μB": {"V2": [0.86, -0.86], "V3": [0.58, -0.58]}, "list_of_orders": [{"order": "the ground state's order (spins opposed in none of the V2–V3 pairs at 2.62 Å, all at 2.64 Å and all of the V2–V2 pairs at 4.42 Å)", "energy_meV_per_magnetic_atom": -9.9}, {"order": "parallel spins (0.4 μB on only 4/5 of the V)", "energy_meV_per_magnetic_atom": 0}, {"order": "spins opposed in all of the V2–V2 pairs at 4.42 Å (0.2 μB on only 3/5 of the V)", "energy_meV_per_magnetic_atom": 1.0}]}, "ground_state": {"method": "r²SCAN", "program": "dft", "energy_above_hull_meV_per_atom": 3}, "notes_on_the_results": {"notes": ["By their coarse meshes of k-points, the list's energies can be several meV off.", "Spins are parallel out to 2.62 Å, and opposed in all of the V2–V3 pairs at 2.64 Å and in none at 2.70 Å. The spins form alternating (100) layers, 1.2 to 2.4 Å apart.", "This is the lowest state found from 16 collinear starts. The list's distances and energies, per magnetic atom, are from rougher runs with fewer k-points, on one structure close to the final one. With the two compared states relaxed and with the full k-points, this state lies 8.1 meV per magnetic atom below the state without moments. The atoms that count as magnetic here are 4/5 of the V."]}}